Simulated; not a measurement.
{"property": "how strain changes a point defect's energies", "host": "β-Ga2O3", "formula": "Ga2O3", "defect": "Cl on a site of O paired with Fe on a site of Ga", "symbol": "Cl_O–Fe_Ga", "method": "Plane-wave PAW DFT, in a supercell of 170 sites with one k-point away from Γ, Gaussian smearing of 0.01 eV and no symmetry, at 0 K and without vibrations, dispersion or spin–orbit coupling. Each charge starts from its own lowest site, structure and spin, which a search of many sites, rebonded shapes and random moves had found in r²SCAN and HSE06, without strain and with an older build. HSE06 relaxed the atoms to 0.005 eV/Å without strain, and to 0.01 at each strain of the series. DD-r²SCAN and r²SCAN each moved the atoms again, without strain. Each method has its own lattice and elastic constants, and its cutoff's middle is 510 eV in HSE06, 570 eV in DD-r²SCAN and 570 eV in r²SCAN. DD-r²SCAN is a dielectric-dependent global hybrid on r²SCAN, whose 26.5% of exact exchange is the inverse of r²SCAN's optical permittivity. G₀W₀ gives only the slope of the host's gap, on r²SCAN's orbitals and lattice and among 4×2×2 k-points, and warned that its gap or screening isn't converged. Each relaxed cell was searched for lower electronic states, with an open shell's net spin held. A strained one starts from the unstrained structure and magnetic order, so another form may come lower under strain. Dipoles come from the stress less the perfect supercell's, averaged over the defect's own symmetry. Charged formation energies have Kumagai and Oba's correction, with r²SCAN's static permittivity and its slope in the strain. Their dipoles take the band edge's own slope, in place of the program's estimated offset.", "known_error": "Against measurements, and as a share of their mean size, HSE06 missed the volumes of 12 dopants in Si, Ge, GaAs and diamond by 20% on average, the pressure shifts of 16 levels in Si, Ge, GaAs and InP by 19%, and the traceless dipoles of 6 defects in Si and diamond by 26%, with every clear sign right. Most of those levels' shifts are largely the band's own. No other host was checked, and so no oxide or nitride.", "definitions": "Strain and stress are positive in tension. The conventional cell's a lies along x and its b in the plane of x and y, and tensors are listed as xx, yy, zz, yz, xz and xy. The elastic dipole is minus the formation energy's slope in the strain, with the atoms' chemical potentials fixed. The relaxation volume is that energy's slope in the pressure, where 1 Å³ is 6.24 meV/GPa. It's the crystal's change of volume at a fixed number of sites. An atom's listed neighbours are only its nearest, and may leave out bonds that are over about a tenth longer. A charged defect's values depend on where its electrons go, and have the Fermi level tied to the valence band's top unless they name the conduction band. Where a strain splits either edge, dipoles and slopes take its mean, while the series takes the highest valence state and the lowest conduction one. Under biaxial strain the crystal is a film on the named plane with a free face, and under uniaxial stress a bar along the named direction with free sides, both by linear elasticity. The values hold only for the printed form and its copies under the host's symmetry. Any form on an unlike site or along an unlike bond wasn't strained, though it can lie close in energy and have slopes of the other sign.", "notes": ["All the methods share a supercell and k-point that needn't have the host's symmetry. Where an unpaired electron has nearly equal orbitals to choose from, that can pick one or turn the dipole."], "host_crystal": {"space_group": "C2/m", "a_b_c_Å": {"HSE06": [12.279, 3.042, 5.808], "DD-r²SCAN": [12.163, 3.017, 5.77], "r²SCAN": [12.256, 3.04, 5.809]}, "β_in_HSE06_degrees": 103.8, "volume_per_atom_Å3": {"HSE06": 10.53, "DD-r²SCAN": 10.28, "r²SCAN": 10.51}, "bulk_modulus_GPa": {"HSE06": 181, "DD-r²SCAN": 197, "r²SCAN": 181}, "elastic_constants_in_HSE06_GPa": {"C11": 246, "C12": 127, "C13": 135, "C15": -19, "C22": 357, "C23": 81, "C25": 14, "C33": 358, "C35": 8, "C44": 52, "C46": 18, "C55": 76, "C66": 99}, "band_gap_eV": {"HSE06": 4.19, "DD-r²SCAN": 5.74, "r²SCAN": 3.02}, "gap_under_pressure_meV_per_GPa": {"HSE06": 46.3, "DD-r²SCAN": 44.7, "r²SCAN": 45.0, "G₀W₀": 53.8}, "dipole_to_add_per_unit_charge_for_the_conduction_band_in_HSE06_eV": [8.4, 7.8, 9.0, 0.0, -0.6, 0.0]}, "states": [{"charge": 1, "net_spin_μB": 5, "structure_in_HSE06": {"point_group_within_0.04_Å": "1", "in_words": "One Cl has 2 Ga at 2.27 to 2.40 Å and 1 Fe at 2.40 Å, and lies 0.38 Å from a site of O, which in the perfect crystal has 3 neighbours at a mean 1.91 Å. One Fe has 5 O at 1.93 to 2.13 Å and 1 Cl at 2.40 Å, and lies 0.25 Å from a site of Ga, which in the perfect crystal has 6 neighbours at a mean 2.00 Å. The host's other largest moves are Ga by 0.53 Å. The largest moments, in μB, are 4.20 on Fe, 0.15 on O, 0.14 on O and 0.13 on O.", "nearest_atoms_Å": ["Cl 0.37 0.85 -0.77", "Fe -0.36 -0.85 0.77", "O -2.21 -0.68 0.25", "O -0.45 -2.27 2.09", "O 0.04 -2.24 -0.53", "O 1.62 -0.70 1.32", "O -0.45 0.88 2.01", "Ga -0.59 0.84 -2.83", "Ga -0.35 2.52 0.79"]}, "Bader_charges_and_volumes_in_HSE06": "Cl -0.64 e and 19.4 Å³; Fe +1.93 e and 7.6 Å³; the perfect host's Ga +2.01 e and 7.7 Å³; the perfect host's O -1.34 e and 12.4 Å³", "elastic_dipole_eV": {"HSE06": [10.4, 12.6, 16.6, 0.4, 0.6, 0.2], "DD-r²SCAN": [11.5, 14.0, 17.9, 0.4, 0.7, 0.2], "r²SCAN": [10.5, 12.8, 16.6, 0.4, 0.4, 0.1]}, "relaxation_volume_Å3": {"HSE06": 11.3, "DD-r²SCAN": 11.4, "r²SCAN": 11.3}, "relaxation_volume_with_the_Fermi_level_at_the_conduction_band_Å3": {"HSE06": 18.7, "DD-r²SCAN": 18.5, "r²SCAN": 18.6}, "slopes_of_the_formation_energy": {"meV_per_%_of_biaxial_strain": {"(0 0 1)": {"HSE06": -130, "DD-r²SCAN": -144, "r²SCAN": -129}}, "meV_per_%_of_strain_under_uniaxial_stress": {"[1 0 0]": {"HSE06": -16, "DD-r²SCAN": -19, "r²SCAN": -15}}}}, {"charge": 0, "net_spin_μB": 4, "structure_in_HSE06": {"point_group_within_0.04_Å": "1", "in_words": "One Cl has 2 Ga at 2.24 to 2.38 Å and 1 Fe at 2.37 Å, and lies 0.40 Å from a site of O, which in the perfect crystal has 3 neighbours at a mean 1.91 Å. One Fe has 5 O at 1.98 to 2.23 Å and 1 Cl at 2.37 Å, and lies 0.19 Å from a site of Ga, which in the perfect crystal has 6 neighbours at a mean 2.00 Å. The host's other largest moves are Ga by 0.49 Å. The largest moments, in μB, are 3.60 on Fe.", "nearest_atoms_Å": ["Cl 0.38 0.84 -0.74", "Fe -0.36 -0.84 0.74", "O -2.27 -0.72 0.25", "O 0.10 -2.38 -0.55", "O -0.44 -2.41 2.12", "O 1.65 -0.73 1.38", "O -0.45 0.94 2.08", "Ga -0.58 0.79 -2.77", "Ga -0.37 2.47 0.82"]}, "Bader_charges_and_volumes_in_HSE06": "Cl -0.66 e and 19.4 Å³; Fe +1.45 e and 9.0 Å³", "elastic_dipole_eV": {"HSE06": [13.3, 15.9, 18.3, 0.8, 0.5, 0.3], "DD-r²SCAN": [14.6, 17.6, 19.9, 0.8, 0.5, 0.2], "r²SCAN": [13.2, 15.9, 17.8, 0.7, 0.4, 0.2]}, "relaxation_volume_Å3": {"HSE06": 13.7, "DD-r²SCAN": 13.7, "r²SCAN": 13.5}, "slopes_of_the_formation_energy": {"meV_per_%_of_biaxial_strain": {"(0 0 1)": {"HSE06": -182, "DD-r²SCAN": -197, "r²SCAN": -180}}, "meV_per_%_of_strain_under_uniaxial_stress": {"[1 0 0]": {"HSE06": -30, "DD-r²SCAN": -32, "r²SCAN": -29}}}}], "levels": [{"transition": "(+1/0)", "above_the_valence_band_eV": {"HSE06": 3.0, "DD-r²SCAN": 3.86, "r²SCAN": 2.45}, "growth_of_its_distance_from_the_valence_band_meV_per_GPa": {"HSE06": 15, "DD-r²SCAN": 15, "r²SCAN": 13}, "growth_of_its_distance_from_the_conduction_band_meV_per_GPa": {"HSE06": 31, "DD-r²SCAN": 30, "r²SCAN": 32}}], "agreement_of_the_methods": "Each of the defect's volumes and slopes has 3 methods. Of the 9 that aren't close to zero, they agree on every sign, and their range is a median 9% of the largest size. They agree on the order of the charges' volumes.", "series_in_HSE06": {"hydrostatic_pressure": {"volume_change_%": [-1.5, 0.0, 1.5], "pressure_GPa": [2.8, 0.0, -2.63], "band_gap_eV": [4.316, 4.19, 4.065], "charge_+1": {"change_in_formation_energy_meV": [193, 0, -189], "the_same_at_the_conduction_band_meV": [319, 0, -314], "mean_distance_from_Cl_to_its_2_nearest_Ga_Å": [2.326, 2.335, 2.345], "mean_distance_from_Fe_to_its_5_nearest_O_Å": [1.992, 2.001, 2.01]}, "charge_0": {"change_in_formation_energy_meV": [234, 0, -229], "mean_distance_from_Cl_to_its_2_nearest_Ga_Å": [2.301, 2.311, 2.321], "mean_distance_from_Fe_to_its_4_nearest_O_Å": [2.051, 2.06, 2.07]}, "(+1/0)_above_the_valence_band_eV": [3.04, 2.999, 2.959]}, "biaxial_strain_on_(0 0 1)": {"strain_%": [-2.0, -1.0, 0.0, 1.0, 2.0], "stress_GPa": [-7.17, -3.62, 0.0, 3.62, 7.17], "volume_change_per_unit_strain": 1.39, "band_gap_eV": [4.386, 4.293, 4.19, 4.038, 3.861], "rise_of_the_valence_top_beyond_its_mean_slope_meV": [-2, -1, 0, 41, 98], "charge_+1": {"change_in_formation_energy_meV": [273, 133, 0, -86, -150], "the_same_at_the_conduction_band_meV": [469, 235, 0, -238, -479], "mean_distance_from_Cl_to_its_2_nearest_Ga_Å": [2.335, 2.335, 2.335, 2.337, 2.338], "mean_distance_from_Fe_to_its_5_nearest_O_Å": [1.983, 1.992, 2.001, 2.011, 2.021]}, "charge_0": {"change_in_formation_energy_meV": [374, 184, 0, -180, -358], "mean_distance_from_Cl_to_its_2_nearest_Ga_Å": [2.309, 2.309, 2.311, 2.312, 2.314], "mean_distance_from_Fe_to_its_4_nearest_O_Å": [2.045, 2.052, 2.06, 2.069, 2.079]}, "(+1/0)_above_the_valence_band_eV": [3.1, 3.05, 2.999, 2.904, 2.791]}, "uniaxial_stress_along_[1 0 0]": {"strain_%": [-1.0, 0.0, 1.0], "stress_GPa": [-1.6, 0.0, 1.59], "volume_change_per_unit_strain": 0.39, "band_gap_eV": [4.221, 4.19, 4.157], "charge_+1": {"change_in_formation_energy_meV": [15, 0, -14], "the_same_at_the_conduction_band_meV": [46, 0, -47], "mean_distance_from_Cl_to_its_2_nearest_Ga_Å": [2.336, 2.335, 2.335], "mean_distance_from_Fe_to_its_5_nearest_O_Å": [1.998, 2.001, 2.004]}, "charge_0": {"change_in_formation_energy_meV": [30, 0, -29], "mean_distance_from_Cl_to_its_2_nearest_Ga_Å": [2.312, 2.311, 2.31], "mean_distance_from_Fe_to_its_4_nearest_O_Å": [2.055, 2.06, 2.066]}, "(+1/0)_above_the_valence_band_eV": [3.013, 2.999, 2.983]}}, "run_times": ["HSE06 relaxation and search for lower states of the perfect supercell, in the DFT code (170 atoms): 29 s on one H200.", "HSE06 relaxation and search for lower states, in the DFT code, 2 runs (170 atoms): 33 to 52 s each on one H100.", "HSE06 relaxations and searches for lower states under strain of the perfect supercell, in the DFT code, 2 runs (170 atoms): 53 to 57 s each on one H200.", "HSE06 relaxations and searches for lower states under strain of the perfect supercell, in the DFT code (170 atoms): 91 s on one H100.", "HSE06 relaxations and searches for lower states under strain, in the DFT code, 2 runs (170 atoms): 200 to 363 s each on one H100.", "DD-r²SCAN relaxation and search for lower states of the perfect supercell, in the DFT code (170 atoms): 42 s on one H200.", "DD-r²SCAN relaxation and search for lower states, in the DFT code, 2 runs (170 atoms): 45 to 70 s each on one H100.", "r²SCAN relaxation and search for lower states of the perfect supercell, in the DFT code (170 atoms): 139 s on 8 vCPUs (AMD EPYC).", "r²SCAN relaxation and search for lower states, in the DFT code, 2 runs (170 atoms): 364 to 622 s each on 8 vCPUs (AMD EPYC 9755)."]}